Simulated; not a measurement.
{"reaction": "Ta(OH)F4 + H2O → Ta(OH)2F3 + HF", "what": "Protolysis in the gas: the OH of H2O takes the place of F on Ta, and that leaves with its H.", "about": "One reaction of two uncharged molecules in the gas. The first is a precursor for atomic layer or chemical vapour deposition, a fragment of one or the product of its earlier exchanges, and the other a co-reactant, etchant, by-product or radical that it may meet. Such reactions run where doses overlap, and are only analogues of those on a surface. The reaction was listed by rule, so the same pair may react faster in another way, and its molecules may never have been made. Each is taken as a monomer, though some, such as BH3 and many of Al's, dimerise. Formulas show which atoms are joined, and no multiple bonds.", "method": {"program": "PySCF 2.15.1, in Gaussian basis sets with density fitting. Elements beyond Kr have scalar-relativistic core potentials, and lighter ones no relativity.", "search": "The learned potential OrbMol-v2 searched each molecule's shapes, conformers and spins. It sought the path from random guesses with the bonds half made, and by drawing the free molecules together, and followed each saddle down on both sides. Isomers of one complex are taken to interconvert freely.", "structures": "The lowest few forms of each molecule and the lowest path's saddles were relaxed in ωB97X-D3(BJ), in def2-TZVP with def2-SVP on C and H. So were that path's intermediates, and the reactants' complex and the deepest one where the potential binds them by over 34 kJ/mol, in one whole spin. That functional also gave the harmonic vibrations (by finite differences), the dipoles, the Mayer bond orders and the Hirshfeld charges, whose free atoms are spherical, spin-restricted Hartree–Fock ones.", "energies": "Single points on those structures in def2-TZVPD, with no counterpoise correction. ωB97M-V is the main method, and each molecule has the spin that is lowest in it. Open shells are unrestricted, and so is a singlet saddle, pair's complex or molecule with a partly filled d shell, where ωB97X-D3(BJ) finds that lower. Those states were tested for stability only in that functional, from which the others start. The d⁰ molecules of Cr, Ru and Os were tested too, unless a doubt says otherwise, but are taken as open shells only where all four functionals prefer that by 8 kJ/mol or more, since exact exchange favours it. Other singlet molecules are restricted and untested. r²SCAN has no exact exchange, and usually puts barriers too low. Spin–orbit coupling is left out, but for the levels of free O, OH and halogen atoms, which are from separate first-order PBE0 runs in our DFT code.", "CCSD(T)": "On restricted Hartree–Fock orbitals with a frozen core, in def2-TZVPP, plus MP2's change on going to def2-QZVPP. It isn't extrapolated to a complete basis. Transition metals' outer s and p shells, and the d shells of Ga to Br and In to I, are correlated in these valence bases with no counterpoise correction, which overbinds their saddles and complexes (by up to 26 kJ/mol, or 39%, in a few tests in MP2).", "thermal_terms": "Ideal gases at 1 bar, of rigid rotors with unscaled harmonic vibrations, each in one conformer. The entropy of modes under about 100 cm⁻¹ is damped by Grimme's formula. All the methods share these terms.", "rates": "Transition-state theory from the free reactants over each saddle, with Eckart's tunnelling. That is in series with their meeting, as hard spheres 5 Å across, and with the products' parting, by detailed balance with such a meeting (or for a single product, with its falling apart at kT/h). They're forward rates, in the limit of high pressure, with any complex in a steady state. An error of 10 kJ/mol changes one eightfold at 300 °C. The shared entropies' error can be tenfold too, and isn't in the spread."}, "known_errors": ["Against measurements on small molecules, ωB97M-V missed three of our five marks. Its reaction enthalpies are off by 7 kJ/mol on average (8%) in 27 cases with no transition metal, which passed, and by 20 (24%) in 14 with one, which missed. Its 16 rates of abstraction are off threefold on average, which passed. Its 12 other rates are off twentyfold, and their changes between like cases by 106%, which missed. The worst are its only two of transition metals: Ti(NMe2)4 with NH3 is ten million times too slow, for no known reason, and Fe(CO)4 with H2, which changes spin, 20,000 times too fast. Its 20 activation energies are off by 7 kJ/mol (42%), which missed. In that order CCSD(T), which lacks that Ti case, is off by 6%, 16%, elevenfold, eightfold and 21%. Four more cases have no calculated rate. Nearly all the rates are of silanes and germanes, and none is of Mo, W, Ru, Rh or Ir, nor of an exchange between centres, a silylation, an addition to an oxo or a transfer of O.", "In 47 random cases with a rate, most of them small, a separate search from other random starts gave one over ten times higher in 1 (2%), by 300,000 times, and over ten times lower in 2.", "DFT refines only the potential's lowest saddle for a stage, unless that fails. "], "molecules": {"Ta(OH)F4": {"spin": "singlet", "reacting_bonds": ["Ta–F 1.86 Å, order 1.05"], "charges_e": ["Ta +1.00"], "dipole_D": 2.24, "symmetry_number": 1}, "H2O": {"spin": "singlet", "reacting_bonds": ["H–O 0.96 Å, order 1.00"], "dipole_D": 2.05, "symmetry_number": 2}, "Ta(OH)2F3": {"spin": "singlet", "reacting_bonds": ["Ta–O 1.89 Å, order 1.16"], "charges_e": ["Ta +0.96"], "dipole_D": 1.95, "symmetry_number": 2}, "HF": {"spin": "singlet", "reacting_bonds": ["H–F 0.93 Å, order 0.97"], "dipole_D": 1.9, "symmetry_number": 1}}, "reaction_enthalpy_at_298_K_kJ_mol": {"ωB97M-V": 30.5, "PW6B95-D3(BJ)": 30.4, "PBE0-D3(BJ)": 29.9, "r²SCAN-D4": 34.6, "CCSD(T)": 27.8, "range": "6.8 kJ/mol, 22% of their mean size", "signs": "agree"}, "of_which_zero_point_kJ_mol": -3.3, "reaction_entropy_at_298_K_J_mol_K": -6.6, "ωB97M-V_reaction_free_energy_at_1_bar_kJ_mol": {"100 °C": 32.9, "200 °C": 33.2, "300 °C": 33.4, "400 °C": 33.4}, "paths": [{"whole_spin": "singlet", "tries": 264, "path": "The lowest found. A lower one may exist.", "stages": [{"saddle_between": "the reactants' complex and the products' complex, by descents in DFT", "imaginary_mode_cm-1": "77i", "enthalpy_over_the_free_reactants_at_298_K_kJ_mol": {"ωB97M-V": 9.7, "PW6B95-D3(BJ)": 10.6, "PBE0-D3(BJ)": 9.1, "r²SCAN-D4": 8.1, "CCSD(T)": 8.5, "range": "2.5 kJ/mol, 27% of their mean size", "signs": "agree"}, "of_which_zero_point_kJ_mol": 6.0, "entropy_at_298_K_J_mol_K": -148.9, "parting": ["Ta–F 2.88 Å, order 0.13", "H–O 1.73 Å, order 0.08"], "forming": ["Ta–O 1.95 Å, order 0.99", "H–F 0.95 Å, order 0.87"], "charge_on_the_first_reactants_atoms_e": -0.04, "structure_Å": "Ta 0.00 0.00 0.00; F -0.22 1.87 -2.18; F 0.33 -0.88 1.60; F -0.55 -1.64 -0.79; F 0.92 1.53 0.59; O -1.71 0.75 0.02; H -2.10 1.46 -0.49; O 1.32 0.01 -1.44; H 0.59 1.37 -2.21; H 1.37 -0.79 -1.98"}], "lowest_complexes_found": [{"what": "the reactants' complex", "enthalpy_over_the_free_reactants_at_298_K_kJ_mol": {"ωB97M-V": -86.1, "PW6B95-D3(BJ)": -81.0, "PBE0-D3(BJ)": -78.4, "r²SCAN-D4": -84.3, "range": "7.7 kJ/mol, 9% of their mean size", "signs": "agree"}, "entropy_at_298_K_J_mol_K": -138.2, "parting": ["Ta–F 1.90 Å, order 0.97", "H–O 0.97 Å, order 0.96"], "forming": ["Ta–O 2.29 Å, order 0.35", "H–F 2.50 Å, order 0.00"], "charge_on_the_first_reactants_atoms_e": -0.26}]}], "rates": {"°C": [100, 200, 300, 400], "log10_rate_constant_cm3_per_molecule_and_s": {"ωB97M-V": [-15.6, -15.1, -14.8, -14.5], "PW6B95-D3(BJ)": [-15.7, -15.2, -14.8, -14.6], "PBE0-D3(BJ)": [-15.5, -15.0, -14.7, -14.5], "r²SCAN-D4": [-15.4, -14.9, -14.6, -14.4], "CCSD(T)": [-15.4, -15.0, -14.7, -14.4], "range": [0.3, 0.3, 0.2, 0.2]}, "ωB97M-V_log10_chance_per_collision": [-6.3, -5.9, -5.6, -5.3], "ωB97M-V_limited_at_300_°C_by": "a saddle", "ωB97M-V_tunnelling_factor_at_the_highest_saddle": [1.0, 1.0, 1.0, 1.0]}, "run_times": ["search over shapes, conformers and spins, with the learned potential OrbMol-v2, 4 runs (2 to 8 atoms): 12 to 42 s each on 4 vCPUs (AMD EPYC, Intel Xeon).", "ωB97X-D3(BJ) relaxations and vibrations, and single points in four functionals, in PySCF, 2 runs (7 to 8 atoms): 266 to 789 s each on 8 vCPUs (AMD EPYC).", "ωB97X-D3(BJ) relaxations and vibrations, and single points in four functionals, in PySCF, 2 runs (2 to 3 atoms): 10 to 18 s each on 4 vCPUs (AMD EPYC).", "search for a reaction's path, with the learned potential OrbMol-v2, 2 runs (10 atoms): 272 to 298 s each on 16 vCPUs (AMD EPYC, Intel Xeon).", "ωB97X-D3(BJ) saddle search and vibrations, and single points in four functionals, in PySCF (10 atoms): 3,183 s on 8 vCPUs (AMD EPYC).", "ωB97X-D3(BJ) relaxation of a complex, its vibrations, and single points in four functionals, in PySCF (10 atoms): 654 s on 8 vCPUs (Intel Xeon).", "CCSD(T) in a triple-zeta basis, and MP2 in that and a quadruple-zeta one, in PySCF (10 atoms): 1,718 s on 16 vCPUs (AMD EPYC).", "CCSD(T) in a triple-zeta basis, and MP2 in that and a quadruple-zeta one, in PySCF, 2 runs (7 to 8 atoms): 691 to 875 s each on 8 vCPUs (AMD EPYC).", "CCSD(T) in a triple-zeta basis, and MP2 in that and a quadruple-zeta one, in PySCF, 2 runs (2 to 3 atoms): 4 to 5 s each on 4 vCPUs (AMD EPYC)."]}